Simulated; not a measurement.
{"film": "amorphous In–Ga oxide (In:Ga = 2:1)", "defect": "one added Cl", "series": "Added Cl atoms in amorphous In–Ga oxide (In:Ga = 2:1), from site to site", "method": "Plane-wave PAW DFT in our DFT code, at the one k-point (¼, ¼, ¼) and at the film's own fixed lattice. r²SCAN found the structures, with the middle of a smooth cutoff at 330 eV in the searches and then at 540 eV. HSE06, DD-PBE0 and HISS are single points at those structures, at 510 eV. DD-PBE0 has 1/ε∞ = 0.259 of exact exchange, by the film's calculated ε∞, and HISS is a double range-separated hybrid. An even number of electrons was relaxed without spin, and then tested for a lower magnetic state in r²SCAN, but not in the hybrids. \"HSE06, relaxed\" is no single point, but has each structure converged again in HSE06. At each charge DFT relaxed starting structures about the site. Where a first round of those gave a form of the wanted sort, with an even number of electrons, a learned potential proposed more. The lowest form of that sort was taken, which needn't be the lowest in the cell. Where hops were searched, it then settled, step by step, into any lower minimum that it reaches with its charge kept, either over less than 0.2 eV or, if that minimum is no hop away, by a way no higher than its lowest hop. The film wasn't annealed about it. Only the ion Cl⁻ was searched, between the film's atoms or in the place of an O that it pushes out. The first starts lay within about 3.5 Å of the chosen O, and were followed wherever they relaxed to. A hop moves the defect by over 1.5 Å, or changes which anions are bonded to each other. It keeps its charge all the way, and in r²SCAN has a barrier back of at least 0.15 eV. Ways on which the charge leaves for a band weren't aimed at, and don't count. A move of under 2.5 Å counts only if the ion both loses a metal and gains one. Changing places with an O was hardly searched. A hop may only cross the void that it's in, and leaving that can take several times as much, so the lowest doesn't show how mobile it is. A hop's barrier is r²SCAN's highest saddle over the start, with no zero-point energy or correction for images. Where it has several, those within 0.1 eV of that one were tested too, and some lower ones, as where its prefactor is large. Its rate adds the waiting time over any of them that lengthens the wait by a quarter or more in some method. An untested one may still be the slowest. A rate is along that one way, and counts no time in any minimum but the start. A hop's end may fall further. A single hop may be undone, so these aren't the activation energies of diffusion. Climbing-image nudged elastic bands (NEBs) ran towards the likeliest neighbouring minima. A saddle was sought at each hump, and any that converged was relaxed down both sides, until saddles, or NEBs with no hump, joined the two ends, or a few rounds had run. The lowest hops found are given, with each sort of end in turn. Rates are from harmonic transition-state theory with quantum modes and no thermal expansion, times Skodje and Truhlar's tunnelling factor for a parabolic barrier. A prefactor is one saddle's rate divided by exp(−barrier/kT), so it includes the zero-point energy, which the barrier leaves out. Every method's rate has r²SCAN's prefactor, in which any other mode within 15 cm⁻¹ of zero counts as 15. The modes are the whole cell's, at the lower cutoff. Structures and charges are r²SCAN's. A way that was still unjoined after a few rounds of NEBs was dropped, unless those put it under every joined hop, in which case more were run. In, Ga and Zn count as bonded to O, F or N within 2.65, 2.35 and 2.5 Å, and to Cl within 0.35 more. Two anions are bonded within 2.1 Å, or 2.3 with Cl. A metal's count of O leaves out an added O₂. Its bond to O is broken or made if it passes that length by 0.15 Å on both sides.", "film's_making": "The film is modelled by 8 cubic, periodic and stoichiometric cells of 180 atoms, with no surface and no hydrogen of their own. A learned potential cooled each from a melt, at 10 K/ps from 1,900 to 700 K, at no pressure. r²SCAN relaxed the cells to zero pressure, though a cube keeps a shear stress of about 1 GPa, and aged them: it put a vacancy (neutral, and +2) or a proton at each O, or a hydride beside each metal atom, relaxed, undid that and relaxed again, and kept any form that was over 0.04 eV lower with no O–O or metal–metal bond. A wider search can still find lower ones. A sputtered or ALD film isn't made so, and its structure may differ.", "known_errors": "At 14 sites of seven such defects in two compositions, r²SCAN's search was repeated with about twice the starts and paths. Two, of F and Cl in an O's place, found lower starts and hadn't ended. Of the others' 14 lowest barriers, eight stayed within 0.05 eV, and six fell, by 3 to 23%, so a lower hop is often missed. Converged again in cells four times as large, in r²SCAN at the lower cutoff, 13 barriers moved by 0.06 eV (root mean square; 4% of their mean), and one of them by about 20%. Another, which moves 26 atoms, didn't converge there. At the same structures, 94 r²SCAN barriers, none of them O₂'s, differed in VASP by 0.05 eV (root mean square; 4% of their mean), and the oxide ion's by 9%. Against the RPA at the same structures, 131 barriers of F, Cl, N₂ and the oxide ion differed by 8% in r²SCAN, 4% in HSE06, 5% in DD-PBE0 and 14% in HISS (root mean squares, over their mean of 1.3 eV). These defects' prefactors weren't tested, and nor was the harmonic approximation.", "lab_check": "We know of no measured barrier or rate that is surely this defect's, so these values are unchecked.", "cell": {"atoms": "In48 Ga24 O108", "side_Å": 13.28, "film's_density_g/cm³": 6.44}, "site": "cell 6, site 78, an O that was chosen at random, apart from its cell's others", "charges": [{"charge": "−1", "start": {"it_is": "a chloride ion", "its_anions": [{"atom": "Cl", "its_metals_(and_how_many_O_each_has)": "Ga at 2.51 Å (5 O)", "Bader_charge_e": -0.72}]}, "search": "21 relaxations at neighbouring places, 35 NEBs and 17 saddles, some of which may be the same", "hops": [{"hop": "Cl moves to another place", "its_move_Å": 2.72, "its_metals": {"kept": "Ga", "lost": "none", "gained": "InGa"}, "saddles_on_the_way": 3, "film's_change": {"furthest_move": "Cl by 2.72 Å", "move_over_0.5_Å": "1 Cl, 9 O, 2 In and 2 Ga", "bonds_broken": "5 In–O and 4 Ga–O", "bonds_made": "5 In–O and 2 Ga–O"}, "saddle": {"its_unstable_mode_moves_most": "O", "its_anions": [{"atom": "Cl", "its_metals_(and_how_many_O_each_has)": "Ga at 2.23 Å (4 O), In at 2.53 Å (4 O), Ga at 2.66 Å (4 O)", "Bader_charge_e": -0.61}], "moving_O's_metals": "Ga at 1.88 Å (5 O), Ga at 1.93 Å (5 O)", "atoms_within_3.5_Å_of_the_moving_O_xyz": "O 0.00 0.00 0.00; Ga 1.72 0.40 0.63; Ga 0.13 -1.91 -0.27; O 1.76 -1.77 0.72; Ga -0.55 1.10 2.35; Cl 1.35 1.48 -1.96; O 1.28 0.68 2.41; O -2.15 1.39 1.26; O -1.47 -2.41 0.56; O -0.63 -1.92 -2.20; In -2.52 -0.82 1.47; In -0.38 -0.02 -3.04; O -2.13 0.57 -2.19; In -2.19 2.06 -0.82; O 2.10 2.53 0.54; O -1.27 -0.42 3.05; O 3.40 0.50 -0.13", "imaginary_wavenumber_cm⁻¹": 77}, "end": {"it_is": "a chloride ion", "its_anions": [{"atom": "Cl", "its_metals_(and_how_many_O_each_has)": "Ga at 2.24 Å (4 O), Ga at 2.52 Å (4 O), In at 2.61 Å (5 O)", "Bader_charge_e": -0.61}]}, "end_over_the_start_eV": {"r²SCAN": 1.03, "HSE06": 0.92, "DD-PBE0": 0.91, "HISS": 0.79, "HSE06, relaxed": 0.89}, "barrier_eV": {"r²SCAN": 1.44, "HSE06": 1.38, "DD-PBE0": 1.39, "HISS": 1.39, "HSE06, relaxed": 1.37}, "barrier's_range_across_methods": {"eV": 0.07, "percent_of_their_mean": 5}, "zero-point_change_eV": 0.02, "rates": {"100 °C": {"prefactor_THz": 0.27, "log10_of_the_rate_per_second": {"r²SCAN": -8.0, "HSE06": -7.2, "DD-PBE0": -7.3, "HISS": -7.4, "HSE06, relaxed": -7.1}, "range_in_decades": 0.9}, "250 °C": {"prefactor_THz": 0.29, "log10_of_the_rate_per_second": {"r²SCAN": -2.4, "HSE06": -1.9, "DD-PBE0": -1.9, "HISS": -1.9, "HSE06, relaxed": -1.7}, "range_in_decades": 0.6}, "400 °C": {"prefactor_THz": 0.3, "log10_of_the_rate_per_second": {"r²SCAN": 0.7, "HSE06": 1.1, "DD-PBE0": 1.1, "HISS": 1.1, "HSE06, relaxed": 1.2}, "range_in_decades": 0.5}}, "notes": ["Much of the cell rearranges on the way, so its barrier and prefactor may depend strongly on the cell's size."]}, {"hop": "Cl moves to another place", "its_move_Å": 5.02, "its_metals": {"kept": "none", "lost": "Ga", "gained": "InGa"}, "saddles_on_the_way": 2, "film's_change": {"furthest_move": "Cl by 5.02 Å", "move_over_0.5_Å": "1 Cl and 5 O", "bonds_broken": "1 In–O", "bonds_made": "1 In–O"}, "saddle": {"its_unstable_mode_moves_most": "O", "its_anions": [{"atom": "Cl", "its_metals_(and_how_many_O_each_has)": "Ga at 2.35 Å (4 O), In at 2.64 Å (6 O)", "Bader_charge_e": -0.67}], "moving_O's_metals": "Ga at 1.83 Å (4 O), In at 2.11 Å (5 O), In at 2.46 Å (6 O)", "atoms_within_3.5_Å_of_the_moving_O_xyz": "O 0.00 0.00 0.00; Ga -0.20 1.72 0.58; In -0.77 -1.92 0.41; In -1.41 0.11 -2.02; Ga 2.40 -1.01 0.33; O -0.72 -1.95 -1.78; O 2.17 -0.67 -1.53; O 1.28 -2.50 0.53; O -1.36 2.44 -0.74; O 1.46 2.58 -0.14; O -2.27 -1.23 1.68; O -1.69 1.84 1.82; O 0.12 1.36 -2.86; Ga 1.03 -1.95 -2.27; Cl 0.92 1.81 2.65; O -3.24 0.07 -1.10", "imaginary_wavenumber_cm⁻¹": 101}, "end": {"it_is": "a chloride ion", "its_anions": [{"atom": "Cl", "its_metals_(and_how_many_O_each_has)": "Ga at 2.49 Å (4 O), In at 2.51 Å (6 O)", "Bader_charge_e": -0.67}]}, "end_over_the_start_eV": {"r²SCAN": 1.36, "HSE06": 1.41, "DD-PBE0": 1.41, "HISS": 1.53, "HSE06, relaxed": 1.4}, "barrier_eV": {"r²SCAN": 2.13, "HSE06": 2.22, "DD-PBE0": 2.23, "HISS": 2.36, "HSE06, relaxed": 2.18}, "barrier's_range_across_methods": {"eV": 0.23, "percent_of_their_mean": 10}, "zero-point_change_eV": -0.03, "rates": {"100 °C": {"prefactor_THz": 15.0, "log10_of_the_rate_per_second": {"r²SCAN": -15.7, "HSE06": -16.8, "DD-PBE0": -16.9, "HISS": -18.8, "HSE06, relaxed": -16.3}, "range_in_decades": 3.1}, "250 °C": {"prefactor_THz": 14.0, "log10_of_the_rate_per_second": {"r²SCAN": -7.4, "HSE06": -8.3, "DD-PBE0": -8.3, "HISS": -9.6, "HSE06, relaxed": -7.9}, "range_in_decades": 2.2}, "400 °C": {"prefactor_THz": 13.0, "log10_of_the_rate_per_second": {"r²SCAN": -2.9, "HSE06": -3.5, "DD-PBE0": -3.6, "HISS": -4.6, "HSE06, relaxed": -3.2}, "range_in_decades": 1.7}}}], "barriers_of_the_other_hops_that_were_found,_in_r²SCAN_at_the_lower_cutoff_eV": [2.43, 2.55, 2.69], "notes": ["r²SCAN's search also met a minimum 0.42 eV under the start, with the defect 5.5 Å away and 5 of the atoms moved by over 0.5 Å."]}], "note_on_the_runs": "A run of rough relaxations has up to four, with the time of all and the steps of the longest.", "run_times": ["rough r²SCAN relaxations of a search, in our DFT code, 6 runs (181 atoms): 150 to 2,624 s each on 4 vCPUs (AMD EPYC, Intel Xeon).", "rough r²SCAN bands, with their saddles and descents, in our DFT code, 35 runs (181 atoms): 485 to 3,619 s each on 4 vCPUs (AMD EPYC, AMD EPYC 9755, Intel Xeon).", "r²SCAN saddle search and single point, in our DFT code, 2 runs (181 atoms): 377 to 390 s each on 8 vCPUs (AMD EPYC 9755).", "single points in HSE06, DD-PBE0, HISS, with the search for lower states, in our DFT code, 4 runs (181 atoms): 41 to 44 s each on one H100.", "HSE06 saddle search and single point, in our DFT code, 2 runs (181 atoms): 41 to 86 s each on one H100.", "r²SCAN relaxation and single point, in our DFT code, 2 runs (181 atoms): 274 to 376 s each on 8 vCPUs (AMD EPYC 9755).", "HSE06 relaxation and single point, in our DFT code, 2 runs (181 atoms): 37 to 38 s each on one H100.", "the whole cell's rough r²SCAN force constants, by finite differences, in our DFT code, 3 runs (181 atoms): 212 to 242 s each on one H100."]}